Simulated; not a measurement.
{"material": "P2₁/c La₂SiO₅(10-1) on Fm-3m BaO(100)", "family": "junctions of semiconductors and insulators", "design": {"substrate": "BaO", "film": "La2SiO5", "fit": 1}, "method": "One abrupt interface between two stoichiometric slabs in vacuum, at 0 K, with the film strained to the substrate. Indices are on the axes of each space group's standard setting. Each crystal was relaxed beforehand in r²SCAN+rVV10 in VASP. The learned potential PET-MAD ranked its faces and endings, and with D3 chose the arrangement, and but for magnetic metals and some other magnets set the film's thinning and inner displacements and each slab's far face, which DFT holds as they are. r²SCAN+rVV10 in our DFT code (PAW, 480 eV, dipole correction) relaxed up to 6 Å on each side of the interface, and the same atoms of each slab alone, for up to three pairs of endings. The values are those of the pair with the highest work of separation less the cost of its two cuts, which is the potential's less what the bare slabs gain in DFT. Band edges are those of the unstrained bulk crystals in HSE06, plus any spin–orbit shift from r²SCAN in VASP, lined up by the atoms' potentials in each slab's middle, and followed to the interface along any field there.", "check_against_measurements": {"summary": "The valence offsets were compared with published measurements on 103 pairs, whatever face was measured, and the conduction offsets on 40, many of them derived from measured gaps. They were 0.91 and 0.93 eV off (root mean square). Half of the valence offsets were within 0.38 eV, but 19 missed by over 1 eV, and the worst by 3.9 eV. Sorted afterwards, those with a face that is said to be made neutral by a partly filled plane, or with a warning of a field, did no better than predicting no change, and those with a gap of over 6 eV were about 1.2 eV off. The work and the dipole are unchecked. About a fifth of the library was added after this comparison: most of its magnets, ordered alloys and semimetals, every crystal of over 24 atoms, and those with Pr, Nd or a noble gas.", "properties": {"valence offset": {"bar": "missed, with a mean error in a change of 0.92 eV, against a bar of 0.35 and 1.76 for predicting no change", "least_change_taken_as_resolved": "0.95 eV"}, "conduction offset": {"bar": "missed, with a mean error in a change of 0.70 eV, against a bar of 0.35 and 1.42 for predicting no change", "least_change_taken_as_resolved": "0.95 eV"}}}, "known_limit": "Our DFT code often warns that a k-mesh, which is shifted off Γ, lacks the crystal's symmetry. For 107 bulk crystals with that warning, the HSE06 gaps were within 0.1 eV of VASP's. Its effect on the slabs is untested.", "warnings": ["Only those faces of La₂SiO₅ that have small cells were tried, so it may have one of lower energy.", "Nothing tests how far the two crystals would react in time, or whether this interface could be grown. Other faces, endings or oxygen contents can give very different values."], "substrate": {"formula": "BaO", "space_group": "Fm-3m", "lattice_lengths_A": [5.516, 5.516, 5.516], "face": "(100)", "cells_in_the_ending": 1, "outer_planes_before_relaxing": "BaO, BaO at 2.8 Å", "on_the_relaxed_bare_face": "each element's outermost atom lies at a depth of 0.0 Å for Ba and 0.1 Å for O", "hse06_gap_eV": 3.23, "r2scan_rvv10_gap_without_spin_orbit_coupling_eV": 2.27, "spin_orbit_coupling_included": true, "bare_ionisation_energy_eV": 4.07, "bare_electron_affinity_eV": 0.85}, "film": {"formula": "La2SiO5", "space_group": "P2_1/c", "lattice_lengths_A": [9.279, 7.502, 7.012], "face": "(10-1)", "cells_in_the_ending": 1, "outer_planes_before_relaxing": "O₂, O₃ at 0.4 Å, La₂Si at 1.0 Å, La₂Si at 1.3 Å", "on_the_relaxed_bare_face": "each element's outermost atom lies at a depth of 0.0 Å for O, 0.9 Å for La and 1.0 Å for Si", "note": "The lattice lengths are the unstrained crystal's, and the bare levels the strained film's.", "hse06_gap_eV": 6.24, "r2scan_rvv10_gap_without_spin_orbit_coupling_eV": 5.07, "spin_orbit_coupling_included": true, "bare_ionisation_energy_eV": 6.95, "bare_electron_affinity_eV": 0.71}, "fit": "2 cells of La₂SiO₅(10-1) on 10 of BaO(100), with [010] along [011], in 152.2 Å² and 332 atoms; the film is strained by +4.0% and +0.7% in the plane and −1.5% along its normal", "values": {"valence_offset_eV": -1.37, "conduction_offset_eV": 1.65, "work_of_separation_J_per_m2": 0.66, "shortest_distance_across_A": 2.25, "interface_dipole_eV": 1.51, "alignment": "straddling (type I), with the lower conduction edge in BaO and the higher valence edge in BaO"}, "standard_errors": {}, "definitions": {"valence_offset_eV": "The film's valence edge less the substrate's.", "conduction_offset_eV": "The film's conduction edge less the substrate's.", "work_of_separation_J_per_m2": "The energy to part the interface into two relaxed slabs, with the film still strained.", "shortest_distance_across_A": "The shortest distance between an atom of the substrate and one of the film.", "interface_dipole_eV": "How far joining raises the film's levels against the substrate's, from where a common vacuum level puts them."}, "search": ["the learned potential PET-MAD, with D3's dispersion, relaxed 32 placings, and has a work of separation of 0.72 J/m² for this one", "BaO ends, before relaxing and in one cell of its face, in BaO, BaO at 2.8 Å", "La₂SiO₅ ends, before relaxing and in one cell of its face, in O₂, O₃ at 0.4 Å, La₂Si at 1.0 Å, La₂Si at 1.3 Å"], "other_endings": [], "bonding": "shortest distance across 2.25 Å (La–O, the film's atom first); contacts within 1.17 times their covalent radii and 0.7 Å of both atoms' shortest: La–O 2.0 per nm² at 2.25–2.32 Å, O–Ba 6.6 per nm² at 2.64–2.91 Å, Si–Ba 1.3 per nm² at 3.31–3.33 Å, La–Ba 0.7 per nm² at 4.15 Å", "structure": {"cell_A": [[7.801, 0.0, 0.0], [0.0, 19.503, 0.0], [0.0, 0.0, 50.4]], "symbols": "Ba O Ba O Ba O Ba O Ba O Ba O Ba O Ba O Ba O Ba O Ba O Ba O Ba O Ba O Ba O Ba O Ba O Ba O Ba O Ba O Ba O Ba O Ba O Ba O Ba O Ba O Ba O Ba O Ba O Ba O Ba O Ba O Ba O Ba O Ba O Ba O Ba O Ba O Ba O Ba O Ba O Ba O Ba O Ba O Ba O Ba O Ba O Ba O Ba O Ba O Ba O Ba O Ba O Ba O Ba O Ba O Ba O Ba O Ba O Ba O Ba O Ba O Ba O Ba O Ba O Ba O Ba O Ba O Ba O Ba O O O O O O La La Si Si La La O O O O O O O O O O La La Si Si La La O O O O O O O O O O La La Si Si La La O O O O O O O O O O La La Si Si La La O O O O O O O O O O La La Si Si La La O O O O O O O O O O La La Si Si La La O O O O O O O O O O La La Si Si La La O O O O O O O O O O La La Si Si La La O O O O O O O O O O La La Si Si La La O O O O O O O O O O La La Si Si La La O O O O O O O O O O La La Si Si La La O O O O O O O O O O La La Si Si La La O O O O O", "substrate_atoms": 140, "positions_from_the_learned_potential_A": [[7.8, 3.9, 6.86], [1.95, 1.94, 7.0], [1.95, 1.95, 9.59], [7.79, 3.9, 9.53], [-0.0, 3.9, 12.37], [1.95, 1.95, 12.37], [1.95, 1.95, 15.13], [-0.0, 3.9, 15.13], [-0.0, 3.9, 17.89], [1.95, 1.95, 17.89], [2.04, 1.95, 20.68], [7.77, 3.86, 20.75], [0.28, 19.24, 23.44], [2.08, 1.78, 23.28], [7.8, 7.8, 6.86], [1.95, 5.84, 7.0], [1.95, 5.85, 9.59], [7.79, 7.81, 9.53], [-0.0, 7.8, 12.37], [1.95, 5.85, 12.37], [1.95, 5.85, 15.13], [-0.0, 7.8, 15.13], [-0.0, 7.8, 17.89], [1.95, 5.85, 17.89], [1.93, 5.82, 20.7], [7.76, 7.74, 20.73], [0.29, 3.58, 23.59], [1.9, 5.6, 23.22], [7.8, 11.7, 6.86], [1.95, 9.74, 7.0], [1.95, 9.76, 9.59], [7.79, 11.71, 9.53], [-0.0, 11.7, 12.37], [1.95, 9.75, 12.37], [1.95, 9.75, 15.13], [-0.0, 11.7, 15.13], [-0.0, 11.7, 17.89], [1.95, 9.75, 17.89], [1.93, 9.81, 20.66], [0.03, 11.68, 20.62], [0.07, 7.77, 23.55], [1.92, 9.85, 23.31], [7.8, 15.6, 6.86], [1.95, 13.64, 7.0], [1.95, 13.66, 9.59], [7.79, 15.61, 9.53], [-0.0, 15.6, 12.37], [1.95, 13.65, 12.37], [1.95, 13.65, 15.13], [-0.0, 15.6, 15.13], [-0.0, 15.6, 17.89], [1.95, 13.65, 17.89], [1.91, 13.65, 20.63], [7.72, 15.74, 20.72], [0.08, 11.74, 23.48], [1.65, 13.75, 23.2], [7.8, 19.5, 6.86], [1.95, 17.54, 7.0], [1.95, 17.56, 9.59], [7.79, 0.0, 9.53], [-0.0, 19.5, 12.37], [1.95, 17.55, 12.37], [1.95, 17.55, 15.13], [-0.0, 19.5, 15.13], [-0.0, 19.5, 17.89], [1.95, 17.55, 17.89], [1.94, 17.52, 20.58], [7.72, 19.48, 20.73], [7.56, 15.51, 23.45], [2.29, 17.77, 23.05], [3.9, 3.9, 6.86], [5.85, 1.94, 7.0], [5.85, 1.95, 9.59], [3.89, 3.9, 9.53], [3.9, 3.9, 12.37], [5.85, 1.95, 12.37], [5.85, 1.95, 15.13], [3.9, 3.9, 15.13], [3.9, 3.9, 17.89], [5.85, 1.95, 17.89], [5.93, 1.96, 20.65], [4.02, 3.89, 20.78], [4.03, 0.02, 23.33], [6.32, 1.66, 24.07], [3.9, 7.8, 6.86], [5.85, 5.84, 7.0], [5.85, 5.85, 9.59], [3.89, 7.81, 9.53], [3.9, 7.8, 12.37], [5.85, 5.85, 12.37], [5.85, 5.85, 15.13], [3.9, 7.8, 15.13], [3.9, 7.8, 17.89], [5.85, 5.85, 17.89], [5.87, 5.86, 20.61], [3.94, 7.74, 20.78], [3.91, 4.13, 23.67], [5.61, 6.3, 24.33], [3.9, 11.7, 6.86], [5.85, 9.74, 7.0], [5.85, 9.76, 9.59], [3.89, 11.71, 9.53], [3.9, 11.7, 12.37], [5.85, 9.75, 12.37], [5.85, 9.75, 15.13], [3.9, 11.7, 15.13], [3.9, 11.7, 17.89], [5.85, 9.75, 17.89], [5.89, 9.79, 20.71], [3.86, 11.73, 20.65], [3.77, 8.06, 23.34], [5.67, 9.91, 23.28], [3.9, 15.6, 6.86], [5.85, 13.64, 7.0], [5.85, 13.66, 9.59], [3.89, 15.61, 9.53], [3.9, 15.6, 12.37], [5.85, 13.65, 12.37], [5.85, 13.65, 15.13], [3.9, 15.6, 15.13], [3.9, 15.6, 17.89], [5.85, 13.65, 17.89], [5.82, 13.64, 20.62], [3.9, 15.63, 20.58], [3.99, 11.88, 23.44], [5.86, 13.7, 23.15], [3.9, 19.5, 6.86], [5.85, 17.54, 7.0], [5.85, 17.56, 9.59], [3.89, 0.0, 9.53], [3.9, 19.5, 12.37], [5.85, 17.55, 12.37], [5.85, 17.55, 15.13], [3.9, 19.5, 15.13], [3.9, 19.5, 17.89], [5.85, 17.55, 17.89], [5.79, 17.51, 20.56], [4.02, 0.08, 20.67], [3.54, 15.55, 23.47], [5.43, 17.26, 24.21], [0.54, 15.48, 43.54], [3.9, 18.98, 43.26], [2.67, 11.77, 43.07], [5.94, 16.94, 43.11], [6.64, 11.87, 42.89], [2.52, 16.85, 42.7], [0.75, 13.17, 42.62], [7.18, 16.08, 42.55], [3.1, 0.6, 42.39], [4.75, 13.12, 42.25], [6.16, 19.21, 42.28], [2.81, 14.63, 41.96], [1.87, 19.3, 41.73], [6.66, 14.75, 41.72], [0.26, 17.13, 41.62], [4.3, 1.11, 41.34], [3.12, 16.97, 40.45], [7.3, 0.89, 40.16], [0.81, 13.08, 40.16], [5.51, 18.32, 40.1], [4.73, 13.33, 39.94], [1.02, 18.36, 39.67], [2.72, 14.66, 39.53], [4.27, 17.56, 39.42], [0.35, 11.75, 39.31], [6.64, 14.68, 39.2], [4.99, 1.23, 39.05], [0.82, 15.98, 38.78], [1.62, 1.26, 38.64], [4.74, 16.24, 38.57], [3.42, 18.64, 38.51], [7.03, 12.35, 38.26], [0.4, 18.48, 37.32], [4.02, 12.19, 37.07], [2.7, 14.58, 37.0], [5.79, 0.29, 36.93], [6.62, 14.8, 36.78], [2.46, 0.3, 36.52], [0.8, 16.15, 36.39], [7.06, 19.05, 36.28], [3.16, 13.25, 36.16], [4.7, 16.16, 36.05], [6.36, 12.5, 35.92], [2.72, 17.5, 35.66], [1.89, 12.51, 35.51], [6.6, 17.73, 35.44], [0.12, 0.61, 35.37], [4.31, 13.82, 35.12], [3.13, 0.45, 34.19], [7.32, 13.67, 33.93], [0.84, 16.06, 33.87], [5.55, 1.77, 33.79], [4.72, 16.28, 33.65], [1.08, 1.78, 33.39], [2.74, 17.63, 33.25], [4.28, 1.02, 33.14], [0.38, 14.73, 33.02], [6.64, 17.63, 32.91], [4.98, 13.98, 32.78], [0.81, 18.98, 32.52], [1.65, 13.98, 32.37], [4.74, 19.2, 32.3], [3.42, 11.84, 32.24], [7.03, 15.3, 31.98], [0.4, 11.68, 31.05], [4.02, 15.14, 30.74], [2.73, 17.56, 30.68], [5.84, 13.05, 30.65], [6.6, 17.82, 30.52], [2.48, 13.05, 30.25], [0.81, 19.06, 30.09], [7.09, 12.29, 30.0], [3.2, 16.24, 29.82], [4.74, 19.14, 29.7], [6.37, 15.46, 29.6], [2.72, 0.99, 29.38], [1.97, 15.45, 29.13], [6.69, 1.18, 29.08], [0.18, 13.35, 29.12], [4.35, 16.83, 28.81], [3.19, 13.14, 27.92], [7.19, 16.81, 27.76], [1.45, 18.59, 27.67], [5.72, 14.3, 27.49], [4.59, 19.39, 27.16], [1.25, 14.42, 27.03], [2.58, 1.21, 27.08], [4.38, 13.67, 26.87], [0.44, 17.66, 26.81], [6.46, 1.48, 26.36], [5.13, 17.18, 26.42], [0.76, 12.1, 26.3], [1.09, 16.52, 25.85], [4.67, 12.24, 26.09], [3.58, 14.82, 26.04], [7.28, 18.71, 25.99], [0.54, 5.73, 43.54], [3.9, 9.23, 43.26], [2.67, 2.02, 43.07], [5.94, 7.19, 43.11], [6.64, 2.11, 42.89], [2.52, 7.1, 42.7], [0.75, 3.41, 42.62], [7.18, 6.33, 42.55], [3.1, 10.35, 42.39], [4.75, 3.37, 42.25], [6.16, 9.46, 42.28], [2.81, 4.88, 41.96], [1.87, 9.54, 41.73], [6.66, 5.0, 41.72], [0.26, 7.38, 41.62], [4.3, 10.86, 41.34], [3.12, 7.22, 40.45], [7.3, 10.64, 40.16], [0.81, 3.33, 40.16], [5.51, 8.57, 40.1], [4.73, 3.58, 39.94], [1.02, 8.61, 39.67], [2.72, 4.91, 39.53], [4.27, 7.81, 39.42], [0.35, 2.0, 39.31], [6.64, 4.93, 39.2], [4.99, 10.99, 39.05], [0.82, 6.22, 38.78], [1.62, 11.01, 38.64], [4.74, 6.49, 38.57], [3.42, 8.88, 38.51], [7.03, 2.6, 38.26], [0.4, 8.73, 37.32], [4.02, 2.44, 37.07], [2.7, 4.83, 37.0], [5.79, 10.04, 36.93], [6.62, 5.05, 36.78], [2.46, 10.05, 36.52], [0.8, 6.4, 36.39], [7.06, 9.3, 36.28], [3.16, 3.5, 36.16], [4.7, 6.4, 36.05], [6.36, 2.75, 35.92], [2.72, 7.75, 35.66], [1.89, 2.76, 35.51], [6.6, 7.97, 35.44], [0.12, 10.36, 35.37], [4.31, 4.07, 35.12], [3.13, 10.2, 34.19], [7.32, 3.92, 33.93], [0.84, 6.31, 33.87], [5.55, 11.52, 33.79], [4.72, 6.53, 33.65], [1.08, 11.53, 33.39], [2.74, 7.88, 33.25], [4.28, 10.77, 33.14], [0.38, 4.98, 33.02], [6.64, 7.88, 32.91], [4.98, 4.22, 32.78], [0.81, 9.23, 32.52], [1.65, 4.23, 32.37], [4.74, 9.45, 32.3], [3.42, 2.09, 32.24], [7.03, 5.55, 31.98], [0.4, 1.93, 31.05], [4.01, 5.38, 30.82], [2.78, 7.83, 30.71], [5.83, 3.25, 30.62], [6.63, 8.02, 30.51], [2.44, 3.28, 30.31], [0.81, 9.37, 30.17], [7.1, 2.5, 29.96], [3.2, 6.47, 29.9], [4.71, 9.31, 29.76], [6.39, 5.65, 29.67], [2.73, 10.71, 29.39], [1.9, 5.76, 29.27], [6.61, 10.95, 29.17], [0.15, 3.64, 29.14], [4.36, 6.98, 28.84], [3.11, 3.47, 28.07], [7.32, 6.83, 27.68], [0.85, 9.27, 27.73], [5.62, 4.58, 27.5], [4.65, 9.47, 27.35], [1.2, 4.91, 27.12], [2.67, 10.83, 27.08], [4.22, 3.98, 26.99], [0.35, 8.0, 26.84], [6.55, 10.85, 26.76], [5.13, 7.01, 26.44], [0.76, 2.73, 26.27], [1.52, 7.24, 26.05], [4.38, 2.66, 26.05], [3.45, 5.15, 26.17], [7.0, 8.65, 25.88]], "relaxed_positions_A": [[7.8, 3.9, 6.86], [1.95, 1.94, 7.0], [1.95, 1.95, 9.59], [7.79, 3.9, 9.53], [0.0, 3.9, 12.37], [1.95, 1.95, 12.37], [1.95, 1.95, 15.13], [0.0, 3.9, 15.13], [0.0, 3.9, 17.89], [1.95, 1.95, 17.89], [2.04, 1.95, 20.68], [7.77, 3.85, 20.73], [0.26, 19.23, 23.44], [2.07, 1.77, 23.28], [7.8, 7.8, 6.86], [1.95, 5.84, 7.0], [1.95, 5.85, 9.59], [7.79, 7.81, 9.53], [0.0, 7.8, 12.37], [1.95, 5.85, 12.37], [1.95, 5.85, 15.13], [0.0, 7.8, 15.13], [0.0, 7.8, 17.89], [1.95, 5.85, 17.89], [1.94, 5.82, 20.68], [7.76, 7.74, 20.7], [0.28, 3.58, 23.6], [1.9, 5.6, 23.19], [7.8, 11.7, 6.86], [1.95, 9.74, 7.0], [1.95, 9.76, 9.59], [7.79, 11.71, 9.53], [0.0, 11.7, 12.37], [1.95, 9.75, 12.37], [1.95, 9.75, 15.13], [0.0, 11.7, 15.13], [0.0, 11.7, 17.89], [1.95, 9.75, 17.89], [1.93, 9.81, 20.66], [0.03, 11.68, 20.62], [0.07, 7.74, 23.54], [1.92, 9.85, 23.29], [7.8, 15.6, 6.86], [1.95, 13.64, 7.0], [1.95, 13.66, 9.59], [7.79, 15.61, 9.53], [0.0, 15.6, 12.37], [1.95, 13.65, 12.37], [1.95, 13.65, 15.13], [0.0, 15.6, 15.13], [0.0, 15.6, 17.89], [1.95, 13.65, 17.89], [1.9, 13.65, 20.63], [7.72, 15.73, 20.72], [0.06, 11.74, 23.49], [1.63, 13.73, 23.19], [7.8, 19.5, 6.86], [1.95, 17.54, 7.0], [1.95, 17.56, 9.59], [7.79, 0.0, 9.53], [0.0, 19.5, 12.37], [1.95, 17.55, 12.37], [1.95, 17.55, 15.13], [0.0, 19.5, 15.13], [0.0, 19.5, 17.89], [1.95, 17.55, 17.89], [1.94, 17.52, 20.59], [7.73, 19.47, 20.7], [7.56, 15.52, 23.45], [2.29, 17.78, 23.05], [3.9, 3.9, 6.86], [5.85, 1.94, 7.0], [5.85, 1.95, 9.59], [3.89, 3.9, 9.53], [3.9, 3.9, 12.37], [5.85, 1.95, 12.37], [5.85, 1.95, 15.13], [3.9, 3.9, 15.13], [3.9, 3.9, 17.89], [5.85, 1.95, 17.89], [5.93, 1.96, 20.65], [4.02, 3.89, 20.76], [4.04, 0.04, 23.36], [6.33, 1.64, 24.04], [3.9, 7.8, 6.86], [5.85, 5.84, 7.0], [5.85, 5.85, 9.59], [3.89, 7.81, 9.53], [3.9, 7.8, 12.37], [5.85, 5.85, 12.37], [5.85, 5.85, 15.13], [3.9, 7.8, 15.13], [3.9, 7.8, 17.89], [5.85, 5.85, 17.89], [5.87, 5.86, 20.62], [3.94, 7.74, 20.76], [3.92, 4.12, 23.66], [5.61, 6.3, 24.31], [3.9, 11.7, 6.86], [5.85, 9.74, 7.0], [5.85, 9.76, 9.59], [3.89, 11.71, 9.53], [3.9, 11.7, 12.37], [5.85, 9.75, 12.37], [5.85, 9.75, 15.13], [3.9, 11.7, 15.13], [3.9, 11.7, 17.89], [5.85, 9.75, 17.89], [5.88, 9.8, 20.7], [3.85, 11.74, 20.64], [3.76, 8.05, 23.35], [5.63, 9.92, 23.25], [3.9, 15.6, 6.86], [5.85, 13.64, 7.0], [5.85, 13.66, 9.59], [3.89, 15.61, 9.53], [3.9, 15.6, 12.37], [5.85, 13.65, 12.37], [5.85, 13.65, 15.13], [3.9, 15.6, 15.13], [3.9, 15.6, 17.89], [5.85, 13.65, 17.89], [5.82, 13.64, 20.62], [3.89, 15.63, 20.57], [3.96, 11.88, 23.45], [5.85, 13.71, 23.14], [3.9, 19.5, 6.86], [5.85, 17.54, 7.0], [5.85, 17.56, 9.59], [3.89, 0.0, 9.53], [3.9, 19.5, 12.37], [5.85, 17.55, 12.37], [5.85, 17.55, 15.13], [3.9, 19.5, 15.13], [3.9, 19.5, 17.89], [5.85, 17.55, 17.89], [5.79, 17.52, 20.58], [4.02, 0.08, 20.66], [3.54, 15.55, 23.45], [5.43, 17.26, 24.19], [0.55, 15.48, 43.54], [3.91, 18.98, 43.26], [2.67, 11.77, 43.07], [5.94, 16.94, 43.11], [6.64, 11.87, 42.89], [2.52, 16.85, 42.7], [0.75, 13.17, 42.62], [7.18, 16.08, 42.55], [3.1, 0.6, 42.39], [4.75, 13.12, 42.25], [6.16, 19.21, 42.28], [2.81, 14.63, 41.96], [1.87, 19.3, 41.73], [6.66, 14.75, 41.72], [0.26, 17.13, 41.62], [4.3, 1.11, 41.34], [3.12, 16.97, 40.45], [7.3, 0.89, 40.16], [0.82, 13.08, 40.17], [5.51, 18.32, 40.1], [4.74, 13.33, 39.94], [1.02, 18.36, 39.67], [2.73, 14.66, 39.53], [4.27, 17.57, 39.42], [0.36, 11.75, 39.31], [6.65, 14.68, 39.2], [4.99, 1.23, 39.05], [0.83, 15.98, 38.79], [1.62, 1.26, 38.64], [4.74, 16.24, 38.57], [3.42, 18.64, 38.51], [7.03, 12.35, 38.26], [0.41, 18.48, 37.32], [4.02, 12.2, 37.07], [2.7, 14.58, 37.0], [5.79, 0.29, 36.93], [6.62, 14.8, 36.79], [2.46, 0.3, 36.52], [0.8, 16.15, 36.39], [7.06, 19.05, 36.28], [3.16, 13.26, 36.16], [4.7, 16.16, 36.05], [6.36, 12.5, 35.92], [2.72, 17.5, 35.66], [1.89, 12.51, 35.51], [6.6, 17.73, 35.44], [0.12, 0.61, 35.37], [4.31, 13.82, 35.12], [3.14, 0.45, 34.19], [7.32, 13.67, 33.94], [0.84, 16.06, 33.87], [5.55, 1.77, 33.8], [4.72, 16.28, 33.65], [1.08, 1.78, 33.39], [2.74, 17.63, 33.25], [4.28, 1.02, 33.14], [0.38, 14.73, 33.02], [6.64, 17.63, 32.92], [4.98, 13.98, 32.78], [0.82, 18.98, 32.52], [1.65, 13.98, 32.37], [4.74, 19.2, 32.3], [3.42, 11.84, 32.24], [7.03, 15.3, 31.98], [0.41, 11.68, 31.05], [4.01, 15.13, 30.73], [2.72, 17.55, 30.69], [5.83, 13.05, 30.64], [6.61, 17.82, 30.52], [2.48, 13.06, 30.25], [0.81, 19.07, 30.09], [7.09, 12.29, 30.0], [3.19, 16.23, 29.82], [4.73, 19.13, 29.7], [6.37, 15.45, 29.6], [2.73, 0.99, 29.38], [1.95, 15.45, 29.14], [6.69, 1.17, 29.07], [0.18, 13.35, 29.12], [4.35, 16.83, 28.81], [3.19, 13.14, 27.91], [7.2, 16.8, 27.75], [1.46, 18.58, 27.68], [5.72, 14.32, 27.5], [4.58, 19.38, 27.12], [1.24, 14.42, 27.03], [2.57, 1.2, 27.06], [4.39, 13.68, 26.87], [0.44, 17.66, 26.8], [6.45, 1.47, 26.36], [5.14, 17.16, 26.41], [0.75, 12.11, 26.29], [1.09, 16.51, 25.84], [4.69, 12.25, 26.08], [3.6, 14.83, 26.02], [7.3, 18.72, 25.98], [0.55, 5.73, 43.54], [3.91, 9.23, 43.26], [2.67, 2.02, 43.07], [5.94, 7.19, 43.11], [6.64, 2.11, 42.89], [2.52, 7.1, 42.7], [0.75, 3.41, 42.62], [7.18, 6.33, 42.55], [3.1, 10.35, 42.39], [4.75, 3.37, 42.25], [6.16, 9.46, 42.28], [2.81, 4.88, 41.96], [1.87, 9.55, 41.73], [6.66, 5.0, 41.72], [0.26, 7.38, 41.62], [4.3, 10.86, 41.34], [3.12, 7.22, 40.45], [7.3, 10.64, 40.16], [0.82, 3.33, 40.17], [5.51, 8.57, 40.1], [4.74, 3.58, 39.94], [1.02, 8.61, 39.67], [2.73, 4.91, 39.53], [4.27, 7.81, 39.42], [0.36, 2.0, 39.31], [6.65, 4.93, 39.2], [4.99, 10.99, 39.05], [0.83, 6.22, 38.79], [1.62, 11.01, 38.64], [4.74, 6.49, 38.57], [3.42, 8.88, 38.51], [7.03, 2.6, 38.26], [0.41, 8.73, 37.32], [4.02, 2.44, 37.07], [2.7, 4.83, 37.0], [5.79, 10.05, 36.93], [6.62, 5.05, 36.79], [2.46, 10.05, 36.52], [0.8, 6.4, 36.39], [7.06, 9.3, 36.28], [3.16, 3.5, 36.16], [4.7, 6.41, 36.05], [6.36, 2.75, 35.92], [2.72, 7.75, 35.66], [1.89, 2.76, 35.51], [6.6, 7.97, 35.44], [0.12, 10.36, 35.37], [4.31, 4.07, 35.12], [3.14, 10.2, 34.19], [7.32, 3.92, 33.94], [0.84, 6.31, 33.87], [5.55, 11.52, 33.8], [4.72, 6.53, 33.65], [1.08, 11.53, 33.39], [2.74, 7.88, 33.25], [4.28, 10.77, 33.14], [0.38, 4.98, 33.02], [6.64, 7.88, 32.92], [4.98, 4.23, 32.78], [0.82, 9.23, 32.52], [1.65, 4.23, 32.37], [4.74, 9.45, 32.3], [3.42, 2.09, 32.24], [7.03, 5.55, 31.98], [0.41, 1.93, 31.05], [4.01, 5.37, 30.82], [2.77, 7.82, 30.71], [5.82, 3.25, 30.62], [6.64, 8.03, 30.51], [2.43, 3.28, 30.3], [0.81, 9.37, 30.16], [7.09, 2.5, 29.97], [3.2, 6.46, 29.9], [4.71, 9.3, 29.76], [6.38, 5.64, 29.66], [2.74, 10.71, 29.38], [1.9, 5.75, 29.28], [6.6, 10.94, 29.17], [0.15, 3.64, 29.14], [4.35, 6.98, 28.84], [3.11, 3.46, 28.05], [7.33, 6.83, 27.67], [0.85, 9.26, 27.72], [5.62, 4.58, 27.49], [4.63, 9.47, 27.33], [1.21, 4.9, 27.13], [2.68, 10.84, 27.08], [4.22, 3.98, 26.97], [0.36, 7.99, 26.83], [6.57, 10.85, 26.77], [5.12, 7.01, 26.43], [0.75, 2.73, 26.26], [1.51, 7.23, 26.02], [4.39, 2.66, 26.01], [3.45, 5.16, 26.15], [7.0, 8.65, 25.86]], "largest_force_eV_per_A": 0.013}, "run_times": ["structure search with the learned potential PET-MAD and D3 (332 atoms): 1,110 s on 16 vCPUs (AMD EPYC).", "r²SCAN+rVV10 potentials and edges of a bulk crystal in our DFT code, 2 runs (2 to 32 atoms): 4 to 19 s each on 16 vCPUs (AMD EPYC, Intel Xeon).", "HSE06 band edges of a bulk crystal in our DFT code (2 atoms): 5 s on 16 vCPUs (AMD EPYC).", "HSE06 band edges of a bulk crystal in our DFT code (32 atoms): 12 s on 60 vCPUs (AMD EPYC).", "r²SCAN+rVV10 relaxation of a slab in our DFT code, 3 runs (140 to 332 atoms): 239 to 2,212 s each on 16 vCPUs (Intel Xeon).", "r²SCAN+rVV10 single point of a slab in our DFT code (332 atoms): 375 s on 60 vCPUs (Intel Xeon).", "r²SCAN+rVV10 single point of a slab in our DFT code, 2 runs (140 to 192 atoms): 207 to 263 s each on 16 vCPUs (Intel Xeon)."]}